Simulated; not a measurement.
{"film": "amorphous In–Ga oxide (In:Ga = 1:2)", "defect": "one H in an oxygen vacancy", "series": "Single H atoms in oxygen vacancies in amorphous In–Ga oxide (In:Ga = 1:2), from site to site", "method": "Plane-wave PAW DFT in our DFT code, at the one k-point (¼, ¼, ¼) and at the film's own fixed lattice. r²SCAN found the structures, with the middle of a smooth cutoff at 330 eV in the searches and then at 540 eV. HSE06, DD-PBE0 and HISS are single points at those structures, at 510 eV. DD-PBE0 has 1/ε∞ = 0.284 of exact exchange, by the film's calculated ε∞, and HISS is a double range-separated hybrid. An even number of electrons was relaxed without spin, and then tested for a lower magnetic state in r²SCAN, but in the hybrids only at saddles with a narrow gap. \"HSE06, relaxed\" is no single point, but has each structure converged again in HSE06. At each charge DFT relaxed starting structures about the site, and for a full shell that stayed there a learned potential proposed more. The lowest form at the site was taken, which needn't be the lowest in the cell. Where hops were searched, it then settled, step by step, into any lower minimum that it reaches with its electrons kept, either over less than 0.2 eV or, if that minimum is no hop away, by a way no higher than its lowest hop. Values are for the settled form unless they say otherwise. Only forms with the H on metal were searched, and a hydroxyl beside trapped electrons may lie lower. Further electrons count as the defect's if a metal within 4.2 Å of the H has a good share of them, so their trap may be a new bond beside it. Some starts at −1 moved metals or an O by 1 to 3 Å to make room for one, and how fast such a form arises is unknown. The learned potential followed up only the first round of those starts, and only where that gave a new or lower form. A hop moves an O or H by over 1.5 Å to another site, or changes what an H is bonded to. It keeps any trapped electrons at every minimum and saddle on its way, and in r²SCAN has a barrier back of at least 0.15 eV. Its barrier is r²SCAN's highest saddle over the start, with no zero-point energy or correction for images. Where it has several, those within 0.1 eV of that one were tested too, and some lower ones, as where its prefactor is large. Its rate adds the waiting time over any of them that lengthens the wait by a quarter or more in some method. An untested one may still be the slowest. A rate is along that one way, and counts no time in any minimum but the start. A hop's end may fall further. A single hop may be undone, so these aren't the activation energies of diffusion. Climbing-image nudged elastic bands (NEBs) ran towards the likeliest neighbouring minima. A saddle was sought at each hump, and any that converged was relaxed down both sides, until saddles, or NEBs with no hump, joined the two ends, or a few rounds had run. The lowest hops found are given, with each sort of end in turn. Rates are from harmonic transition-state theory with quantum modes and no thermal expansion, times Skodje and Truhlar's tunnelling factor for a parabolic barrier. A prefactor is one saddle's rate divided by exp(−barrier/kT), so it includes the zero-point energy, which the barrier leaves out. Every method's rate has r²SCAN's prefactor, in which any other mode within 15 cm⁻¹ of zero counts as 15. The modes are the whole cell's, at the lower cutoff. Structures and charges are r²SCAN's. In, Ga and Zn count as bonded to O within 2.65, 2.35 and 2.5 Å, and to H within 2.45, 2.2 and 2.25. A bond to O is broken or made if it passes that by 0.15 Å on both sides. Coordinates are in Å from the O, the vacant site, the H or the middle of two H.", "film's_making": "The film is modelled by 8 cubic, periodic and stoichiometric cells of 180 atoms, with no surface and no hydrogen of their own. A learned potential cooled each from a melt, at 10 K/ps from 1,900 to 700 K, at no pressure. r²SCAN relaxed the cells to zero pressure, though a cube keeps a shear stress of about 1 GPa, and aged them: it put a vacancy (neutral, and +2) or a proton at each O, or a hydride beside each metal atom, relaxed, undid that and relaxed again, and kept any form that was over 0.04 eV lower with no O–O or metal–metal bond. A wider search can still find lower ones. A sputtered or ALD film isn't made so, and its structure may differ.", "known_errors": "At 34 sites r²SCAN's search was repeated with twice the effort and another seed. Of their 50 lowest barriers, 37 stayed within 0.05 eV. The rest moved by a median of 24%, and three several-fold, mostly as the defect began in another form. At the full cutoff and with opposite finite differences, 12 hops' r²SCAN prefactors moved by 0.08 of a decade (root mean square; 20%), but the harmonic approximation itself wasn't tested. Converged again in cells eight times as large, in r²SCAN at the lower cutoff, 61 barriers moved by 0.10 eV (root mean square; 12% of their mean), and most where the defect rearranges the film widely. Nine more had saddles whose filled level lay over r²SCAN's conduction edge or within 0.3 eV of it, and at least four of those ionised. Even with their electrons kept at the defect, the nine fell by 25% on average (17% in HSE06 at those structures), and two by over 75%. At the same structures, 31 r²SCAN barriers differed in VASP by 0.05 eV (root mean square; 6%). Against the RPA at the same structures, 36 barriers of defects with H were on average 12% lower in r²SCAN, and 7 to 8% in HSE06 and DD-PBE0, while HISS's scattered by 12%. For 24 of bare vacancies, the root mean square difference was 5% in HSE06 and DD-PBE0, 10% in r²SCAN and 14% in HISS.", "lab_check": "We found no measured barrier or rate that is known to be this defect's, so these values are unchecked. Models of films' anneals and transistors' drift that were built on like calculations have missed their tests against measurements.", "cell": {"atoms": "In24 Ga48 O108", "side_Å": 13.1, "film's_density_g/cm³": 5.82}, "site": "cell 4, site 93 (InGa3), an O that was chosen at random, apart from its cell's others, but its defect then led to a lower form of the cell, in which it needn't be a typical one", "charges": [{"charge": "+1", "start": {"vacant_O_site_in_the_perfect_film": {"its_metals_(and_how_many_O_each_has)": "Ga at 1.94 Å (5 O), Ga at 1.94 Å (5 O), Ga at 1.97 Å (5 O), In at 2.13 Å (5 O)", "Bader_charge_e": -1.34, "electron's_potential_energy_over_the_mean_at_O_eV": -0.01}, "hydrogen_is": "H on metal", "hydrogen": [{"nearest_O_Å": 2.431, "its_metals": "Ga at 1.70 Å (4 O), Ga at 1.90 Å (4 O), In at 2.38 Å (4 O)", "Bader_charge_e": -0.51}]}, "search": "36 relaxations at neighbouring places, 18 NEBs and 22 saddles", "ionising": "It can give electrons to the conduction band, as it becomes a hydroxyl. In r²SCAN the lowest such way found has its top 1.43 eV over the start. That is only an upper bound, and has no rate, since the band lies well over its true edge at this k-point.", "hops": [{"hop": "from H on metal to a hydroxyl", "saddles_on_the_way": 3, "H_moves_Å": [3.56], "film's_change": {"furthest_move": "O by 0.92 Å", "move_over_0.5_Å": "2 O", "bonds_broken": "2 In–O and 1 Ga–O", "bonds_made": "1 In–O"}, "saddle": {"its_unstable_mode_moves_most": "H", "hydrogen": [{"nearest_O_Å": 1.4, "next_O_Å": 2.75, "between_those_O_Å": 3.21, "nearest_O's_metals": "Ga at 1.88 Å (4 O), Ga at 1.91 Å (5 O), In at 2.35 Å (6 O)", "its_metals": "In at 1.85 Å (3 O)", "Bader_charge_e": 0.06}], "atoms_within_3.5_Å_of_the_moving_H_xyz": "H 0.00 0.00 0.00; O 1.21 0.53 -0.47; In -1.29 -0.28 1.29; Ga 2.10 -0.45 0.86; Ga 0.90 2.41 -0.46; O 1.14 -1.85 1.68; O -0.33 2.51 1.25; O 0.04 0.21 -2.98; Ga 0.03 -3.00 0.57; O 0.59 -2.84 -1.14; O -2.92 0.95 1.00; O -1.66 -2.51 1.28; O -0.50 3.00 -1.48; In 2.18 0.20 -2.59; O 3.21 -1.28 -0.34", "imaginary_wavenumber_cm⁻¹": 857}, "end": {"hydrogen_is": "a hydroxyl", "hydrogen": [{"nearest_O_Å": 0.974, "next_O_Å": 1.97, "between_those_O_Å": 2.61, "nearest_O's_metals": "Ga at 1.91 Å (5 O), Ga at 2.06 Å (4 O), In at 2.39 Å (7 O)", "Bader_charge_e": 0.6}], "trapped_electrons": {"of_the_highest_filled_level": "In with 3 O has 25% (and gains 0.78 e), Ga with 4 O has 13% (and gains 0.38 e)", "closest_of_those_metals": "In–Ga at 2.68 Å, against 3.00 in the perfect film"}}, "end_over_the_start_eV": {"r²SCAN": 0.27, "HSE06": 0.12, "DD-PBE0": 0.12, "HISS": 0.13, "HSE06, relaxed": 0.1}, "barrier_eV": {"r²SCAN": 1.14, "HSE06": 1.18, "DD-PBE0": 1.24, "HISS": 1.39, "HSE06, relaxed": 1.19}, "barrier's_range_across_methods": {"eV": 0.25, "percent_of_their_mean": 21}, "zero-point_change_eV": -0.09, "rates": {"100 °C": {"prefactor_THz": 700.0, "log10_of_the_rate_per_second": {"r²SCAN": -0.5, "HSE06": -1.1, "DD-PBE0": -1.9, "HISS": -4.0, "HSE06, relaxed": -1.2}, "range_in_decades": 3.4, "H's_rate_over_D's": 2.5}, "250 °C": {"prefactor_THz": 340.0, "log10_of_the_rate_per_second": {"r²SCAN": 3.6, "HSE06": 3.1, "DD-PBE0": 2.6, "HISS": 1.1, "HSE06, relaxed": 3.1}, "range_in_decades": 2.4, "H's_rate_over_D's": 1.8}, "400 °C": {"prefactor_THz": 250.0, "log10_of_the_rate_per_second": {"r²SCAN": 5.9, "HSE06": 5.5, "DD-PBE0": 5.1, "HISS": 4.0, "HSE06, relaxed": 5.5}, "range_in_decades": 1.9, "H's_rate_over_D's": 1.6}}}, {"hop": "H moves among the metals", "saddles_on_the_way": 1, "H_moves_Å": [3.86], "film's_change": {"furthest_move": "O by 0.97 Å", "move_over_0.5_Å": "4 O and 2 Ga", "bonds_broken": "2 In–O", "bonds_made": "1 In–O and 3 Ga–O"}, "saddle": {"its_unstable_mode_moves_most": "H", "hydrogen": [{"nearest_O_Å": 2.245, "its_metals": "Ga at 1.68 Å (4 O), Ga at 1.76 Å (4 O)", "Bader_charge_e": -0.49}], "atoms_within_3.5_Å_of_the_moving_H_xyz": "H 0.00 0.00 0.00; Ga -0.55 0.63 -1.45; Ga -0.94 -1.20 0.89; O -1.85 -0.87 -0.92; O 0.73 -1.15 1.79; O 0.76 1.96 -0.82; Ga 2.25 -1.00 0.71; In 1.30 1.93 1.27; O -1.80 -0.12 2.16; O 2.61 -0.49 -0.98; O -0.74 2.45 1.58; O 0.27 0.08 -3.04; Ga -2.33 1.59 1.72; O -1.99 1.48 -2.24; In 2.22 1.02 -2.33; O 3.04 0.45 1.63; O -1.55 -2.94 1.03", "imaginary_wavenumber_cm⁻¹": 55}, "end": {"hydrogen_is": "H on metal", "hydrogen": [{"nearest_O_Å": 2.461, "its_metals": "Ga at 1.60 Å (4 O)", "Bader_charge_e": -0.42}]}, "end_over_the_start_eV": {"r²SCAN": 0.71, "HSE06": 0.82, "DD-PBE0": 0.84, "HISS": 0.94, "HSE06, relaxed": 0.78}, "barrier_eV": {"r²SCAN": 1.2, "HSE06": 1.27, "DD-PBE0": 1.3, "HISS": 1.42, "HSE06, relaxed": 1.28}, "barrier's_range_across_methods": {"eV": 0.22, "percent_of_their_mean": 17}, "zero-point_change_eV": -0.03, "rates": {"100 °C": {"prefactor_THz": 7.9, "log10_of_the_rate_per_second": {"r²SCAN": -3.3, "HSE06": -4.3, "DD-PBE0": -4.7, "HISS": -6.2, "HSE06, relaxed": -4.4}, "range_in_decades": 2.9, "H's_rate_over_D's": 0.9}, "250 °C": {"prefactor_THz": 7.8, "log10_of_the_rate_per_second": {"r²SCAN": 1.3, "HSE06": 0.6, "DD-PBE0": 0.4, "HISS": -0.7, "HSE06, relaxed": 0.6}, "range_in_decades": 2.1, "H's_rate_over_D's": 1.0}, "400 °C": {"prefactor_THz": 7.8, "log10_of_the_rate_per_second": {"r²SCAN": 3.9, "HSE06": 3.4, "DD-PBE0": 3.1, "HISS": 2.3, "HSE06, relaxed": 3.3}, "range_in_decades": 1.6, "H's_rate_over_D's": 1.0}}}, {"hop": "H moves among the metals", "saddles_on_the_way": 1, "H_moves_Å": [2.61], "film's_change": {"furthest_move": "O by 1.60 Å", "move_over_0.5_Å": "8 O, 1 In and 1 Ga", "bonds_broken": "2 In–O and 2 Ga–O", "bonds_made": "2 In–O and 3 Ga–O"}, "saddle": {"its_unstable_mode_moves_most": "O", "hydrogen": [{"nearest_O_Å": 2.554, "its_metals": "Ga at 1.77 Å (4 O), Ga at 1.79 Å (4 O)", "Bader_charge_e": -0.49}], "moving_O's_metals": "Ga at 1.94 Å (4 O), In at 2.14 Å (5 O), In at 2.22 Å (5 O)", "atoms_within_3.5_Å_of_the_moving_O_xyz": "O 0.00 0.00 0.00; Ga -1.66 -0.41 -0.93; In 0.53 1.04 1.79; In 1.26 0.01 -1.82; Ga 1.30 -1.71 0.97; H -2.47 0.65 0.23; O 2.08 -1.65 -0.71; O -0.71 -0.63 -2.61; O -0.12 -1.86 2.19; O 2.22 -0.34 1.84; O -1.94 -2.18 -0.34; O 1.20 2.14 -1.67; O -1.45 1.48 2.46; Ga -1.76 -2.26 1.49; O 1.32 2.87 1.19; Ga 0.50 3.41 -0.47", "imaginary_wavenumber_cm⁻¹": 48}, "end": {"hydrogen_is": "H on metal", "hydrogen": [{"nearest_O_Å": 2.414, "its_metals": "Ga at 1.59 Å (4 O), Ga at 1.86 Å (4 O)", "Bader_charge_e": -0.46}]}, "end_over_the_start_eV": {"r²SCAN": 1.07, "HSE06": 1.17, "DD-PBE0": 1.19, "HISS": 1.27}, "barrier_eV": {"r²SCAN": 1.47, "HSE06": 1.51, "DD-PBE0": 1.52, "HISS": 1.61}, "barrier's_range_across_methods": {"eV": 0.14, "percent_of_their_mean": 9}, "zero-point_change_eV": -0.02, "rates": {"100 °C": {"prefactor_THz": 10.0, "log10_of_the_rate_per_second": {"r²SCAN": -6.8, "HSE06": -7.4, "DD-PBE0": -7.6, "HISS": -8.7}, "range_in_decades": 1.8, "H's_rate_over_D's": 1.1}, "250 °C": {"prefactor_THz": 9.6, "log10_of_the_rate_per_second": {"r²SCAN": -1.2, "HSE06": -1.5, "DD-PBE0": -1.7, "HISS": -2.5}, "range_in_decades": 1.3, "H's_rate_over_D's": 1.0}, "400 °C": {"prefactor_THz": 9.2, "log10_of_the_rate_per_second": {"r²SCAN": 2.0, "HSE06": 1.7, "DD-PBE0": 1.6, "HISS": 0.9}, "range_in_decades": 1.0, "H's_rate_over_D's": 1.0}}, "notes": ["At the saddle, a run in relaxed HSE06 failed.", "At the end, relaxing in HSE06 led to another structure, with a move of 0.6 Å, so that has no value."]}]}], "note_on_the_runs": "A run of rough relaxations has up to four, with the time of all and the steps of the longest.", "run_times": ["rough r²SCAN relaxations of a search, in our DFT code, 34 runs (180 atoms): 284 to 704 s each on 8 vCPUs (AMD EPYC, Intel Xeon).", "rough r²SCAN bands, with their saddles and descents, in our DFT code, 38 runs (180 atoms): 144 to 1,693 s each on 8 vCPUs (AMD EPYC, Intel Xeon).", "rough r²SCAN relaxations of a search, in our DFT code, 18 runs (180 atoms): 601 to 2,663 s each on 4 vCPUs (AMD EPYC, Intel Xeon).", "rough r²SCAN bands, with their saddles and descents, in our DFT code, 30 runs (180 atoms): 321 to 7,765 s each on 4 vCPUs (AMD EPYC, Intel Xeon).", "rough r²SCAN bands, with their saddles and descents, in our DFT code, 22 runs (180 atoms): 11 to 109 s each on one H100.", "rough r²SCAN relaxations of a search, in our DFT code, 9 runs (180 atoms): 23 to 59 s each on one H100.", "r²SCAN saddle search and single point, in our DFT code, 4 runs (180 atoms): 14 s each on one H100.", "single points in HSE06, DD-PBE0, HISS, with the search for lower states, in our DFT code, 6 runs (180 atoms): 39 to 77 s each on one H100.", "HSE06 saddle search and single point, in our DFT code, 2 runs (180 atoms): 30 to 31 s each on one H100.", "r²SCAN relaxation and single point, in our DFT code, 3 runs (180 atoms): 13 to 14 s each on one H100.", "HSE06 relaxation and single point, in our DFT code, 3 runs (180 atoms): 23 to 28 s each on one H100.", "the whole cell's rough r²SCAN force constants, by finite differences, in our DFT code, 5 runs (180 atoms): 190 to 231 s each on one H100.", "single points in r²SCAN, HSE06, DD-PBE0, HISS, with the search for lower states, in our DFT code, 2 runs (180 atoms): 45 to 58 s each on one H100."]}